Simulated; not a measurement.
{"formula": "Zr8Pd3Au", "space_group": "P4/mmm", "property": "orbital make-up of the electronic states", "method": {"name": "r²SCAN, with Löwdin's projections of the states", "program": "our DFT code", "known_error": "In our tests on 61 crystals, our DFT code and VASP agreed within 0.05 eV on a centre and 1 point on a share nine times in ten, but another choice of orbitals often changes a share by 10 to 60% of itself, and typically moves a centre by 0.1 eV, or by 0.3 for an early metal's d and 0.7 for a metal's p."}, "notes": ["Our DFT code projects the states on free atoms' orbitals, made orthogonal by Löwdin's method, and our own script averages over energy, so counts and shares are approximate.", "A shell's centre is the mean energy of the middle 80% of its filled states, over all its element's atoms, and its marks are the means around their 10% and 90% points. Its count includes its share of the bonds, so a formally empty shell has one too.", "Energies are from the Fermi level, and states are counted down to −12 eV, or −17 for Zr 4d. A shell may have gaps between its marks, so its centre is a mean and needn't be a level. Weight in a distant band can pull a mark far out, and the centre too.", "Densities of states are of both spins, and are converged to about 5%, except beside narrow peaks and in dips. Those at the Fermi level are averaged over about 0.1 eV, so beside a steep edge they take in its tail.", "The rest of the states lies in shells that aren't named, such as most elements' outer s, or in no orbital, as between the atoms. Most metals' empty p shells aren't projected on, so their neighbours' counts and shares take in part of that weight.", "These states are calculated without spin–orbit coupling, which would split Au 5d."], "structure": {"cell": {"a": 3.325, "c": 22.032}, "sites": [["Zr", "2g", 0, 0, 0.1689], ["Zr", "2g", 0, 0, 0.3231], ["Zr", "2h", 0.5, 0.5, 0.0771], ["Zr", "2h", 0.5, 0.5, 0.4164], ["Pd", "1a", 0, 0, 0], ["Pd", "2h", 0.5, 0.5, 0.2466], ["Au", "1b", 0, 0, 0.5]], "relaxed_in": "r²SCAN", "starting_structure": "a guess, made by putting other elements into another crystal's structure, and relaxing or resizing it with learned potentials"}, "values": {"filled_shells": {"Zr 4d": {"electrons_per_atom": 3.0, "centre_eV": -1.71, "lower_mark_eV": -4.3, "upper_mark_eV": -0.4}, "Pd 4d": {"electrons_per_atom": 9.2, "centre_eV": -3.83, "lower_mark_eV": -4.6, "upper_mark_eV": -2.3}, "Au 5d": {"electrons_per_atom": 9.6, "centre_eV": -5.25, "lower_mark_eV": -5.9, "upper_mark_eV": -3.9}}, "states_at_the_fermi_level_per_eV_per_atom": 0.58, "mean_states_per_eV_per_atom_in_ranges_from_the_fermi_level": {"−1.5 to 0 eV": 1.0, "−0.3 to 0 eV": 0.62, "0 to 0.3 eV": 0.61, "0 to 1.5 eV": 1.0}, "shares_at_the_fermi_level_percent": {"Zr 4d": 71, "Pd 4d": 11, "Au 5d": 1, "the rest": 17}, "states_at_the_fermi_level_per_eV_per_atom_of_its_element": {"Zr 4d": 0.61, "Pd 4d": 0.26, "Au 5d": 0.086}}, "ground_state": {"method": "r²SCAN", "program": "our DFT code", "energy_above_hull_meV_per_atom": 2, "magnetic_order": "none"}, "notes_on_the_results": {"notes": ["Within 1.5 eV of the Fermi level the density of states, per eV and atom and averaged over about 0.1 eV, is highest (1.77) at −0.90 eV. It stays above half of that from −1.23 to −0.63 eV. Within 1.5 eV of the Fermi level it is lowest (0.54) at +0.35 eV."]}, "run_times": {"this_property": ["Our DFT code, r²SCAN single point with density of states (12 atoms, 363 k-points, 1,200-point k-mesh for the density of states): 20 s on 16 vCPUs (AMD EPYC)."]}}